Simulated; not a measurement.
{"series": "Selective deposition: each precursor on a layer of butanal on amorphous Si₃N₄ with 4.3 NH₂ and 4.3 NH per nm²", "what_changes": "the precursor", "about": "These values are gathered from the members' own records, and the series may have further members that aren't given here. A pair of members is compared in the methods that have both. The methods disagree on it if two put it in opposite orders, each by more than any stated margin, and it's otherwise too close to tell if one is within that margin. Signs are counted likewise. A percentage is null where the mean size is within the margin. Agreement between methods doesn't show that they're right.", "quantities": [{"quantity": "the whole precursor's adsorption energy on the full layer, in eV", "methods_and_checks": ["Plane-wave PAW DFT on slabs in the DFT code. Learned potentials proposed the structures, r²SCAN+rVV10 converged them, and any other method is a single point on those. Energies have no zero-point terms. Each member has the fastest of its searched reactions, by transition-state theory at 250 °C and 10 Pa, so the sort can change along the series. A product can fall back until its by-product leaves, or until a further step uses it up, which is assumed to take a second. An H atom that splits off an arriving molecule on a metal is assumed not to return. The layer is one packing in a small periodic cell, on an ideal slab, and a missing molecule repeats in every cell. A real layer has a range of gaps, and boundaries and dirt, and can spread aside to make room. A co-reactant can also change it, as by hydrolysing a silane's remaining ligands. So these numbers don't say whether a real film grows. No barrier in a layer has been checked against a measurement. Forty cases on layers were searched again, from another seed and with twice the effort. In r²SCAN+rVV10, 76 bound states moved by 0.06 eV on average (5% of the binding), and three were lower by 0.2 to 0.9 eV. 126 reactions' tops moved by 0.15 eV (13% of their mean distance from the gas's level): 12 were lower by 0.2 to 1.3 eV, and 14 higher by 0.2 to 1.0. So the fastest rate at 250 °C moved over a hundredfold on 17 of 75 faces. Both searches share their potentials and their rules for sites, and can miss the same path. These are calculated steps on ideal slabs, and no forecast of whether or where a film grows, even where the methods agree. A rule that we built on such steps called 22 of 50 published cases of selective deposition rightly (44%), where always saying “no selectivity” gets 25."], "members": [{"member": "Hf(MeCp)₂Me(OMe) [methoxo(methyl)bis(methylcyclopentadienyl)hafnium]", "r²SCAN+rVV10": -1.07, "rev-vdW-DF2": -0.99, "optB88-vdW": -1.4, "HSE06-D3(BJ)": -1.21, "ωB97M-V": -1.25}, {"member": "Hf(NEtMe)₄ [tetrakis(ethylmethylamido)hafnium]", "r²SCAN+rVV10": -1.3, "rev-vdW-DF2": -1.18, "optB88-vdW": -1.68, "HSE06-D3(BJ)": -1.42}, {"member": "Hf(NMe₂)₄ [tetrakis(dimethylamido)hafnium]", "rev-vdW-DF2": -0.85, "optB88-vdW": -1.28, "HSE06-D3(BJ)": -1.21}, {"member": "Hf(OtBu)₄ [tetrakis(tert-butoxo)hafnium]", "r²SCAN+rVV10": -1.42, "optB88-vdW": -1.86, "ωB97M-V": -1.64}, {"member": "HfCl₄ [hafnium tetrachloride]", "r²SCAN+rVV10": -1.92, "rev-vdW-DF2": -1.64, "optB88-vdW": -1.86, "HSE06-D3(BJ)": -2.16, "ωB97M-V": -2.06}, {"member": "HfCp(NMe₂)₃ [(cyclopentadienyl)tris(dimethylamido)hafnium]", "r²SCAN+rVV10": -1.18, "rev-vdW-DF2": -0.98, "optB88-vdW": -1.39, "HSE06-D3(BJ)": -1.28, "ωB97M-V": -1.37}, {"member": "HfCp₂Me₂ [bis(cyclopentadienyl)dimethylhafnium]", "r²SCAN+rVV10": -0.89, "rev-vdW-DF2": -0.77, "optB88-vdW": -1.1, "HSE06-D3(BJ)": -0.99, "ωB97M-V": -1.01}, {"member": "HfI₄ [hafnium tetraiodide]", "r²SCAN+rVV10": -1.76, "rev-vdW-DF2": -1.49, "optB88-vdW": -1.73, "HSE06-D3(BJ)": -2.35}, {"member": "Mo(CO)₆ [hexacarbonylmolybdenum]", "r²SCAN+rVV10": -0.59, "rev-vdW-DF2": -0.46, "optB88-vdW": -0.75, "HSE06-D3(BJ)": -0.69, "ωB97M-V": -0.66}, {"member": "Mo(NtBu)₂(NMe₂)₂ [bis(tert-butylimido)bis(dimethylamido)molybdenum]", "rev-vdW-DF2": -1.09, "optB88-vdW": -1.61, "HSE06-D3(BJ)": -1.33, "ωB97M-V": -1.4}, {"member": "Mo(PhEt)₂ [bis(ethylbenzene)molybdenum]", "r²SCAN+rVV10": -1.11, "rev-vdW-DF2": -0.94, "optB88-vdW": -1.38, "HSE06-D3(BJ)": -1.27, "ωB97M-V": -1.31}, {"member": "Mo(cht)(CO)₃ [tricarbonyl(cycloheptatriene)molybdenum]", "r²SCAN+rVV10": -0.92, "rev-vdW-DF2": -0.82, "optB88-vdW": -1.09, "HSE06-D3(BJ)": -1.01, "ωB97M-V": -0.98}, {"member": "Ru(EtCp)(dmpd) [(2,4-dimethylpentadienyl)(ethylcyclopentadienyl)ruthenium]", "r²SCAN+rVV10": -1.0, "rev-vdW-DF2": -0.86, "optB88-vdW": -1.21, "HSE06-D3(BJ)": -1.13}, {"member": "Ru(EtCp)₂ [bis(ethylcyclopentadienyl)ruthenium]", "r²SCAN+rVV10": -1.07, "rev-vdW-DF2": -0.96, "optB88-vdW": -1.29, "HSE06-D3(BJ)": -1.18, "ωB97M-V": -1.2}, {"member": "Ru(PhEt)(Et-chd) [(1-ethyl-1,4-cyclohexadiene)(ethylbenzene)ruthenium]", "r²SCAN+rVV10": -1.05, "rev-vdW-DF2": -0.94, "optB88-vdW": -1.3, "HSE06-D3(BJ)": -1.18}, {"member": "Ru(chd)(CO)₃ [tricarbonyl(1,3-cyclohexadiene)ruthenium]", "r²SCAN+rVV10": -0.82, "rev-vdW-DF2": -0.7, "optB88-vdW": -0.99, "HSE06-D3(BJ)": -0.9, "ωB97M-V": -0.88}, {"member": "Ru(tmm)(CO)₃ [tricarbonyl(trimethylenemethane)ruthenium]", "r²SCAN+rVV10": -0.76, "rev-vdW-DF2": -0.63, "optB88-vdW": -0.91, "HSE06-D3(BJ)": -0.82, "ωB97M-V": -0.84}, {"member": "RuCp₂ [bis(cyclopentadienyl)ruthenium]", "r²SCAN+rVV10": -0.92, "optB88-vdW": -1.06, "HSE06-D3(BJ)": -0.99}, {"member": "RuO₄ [ruthenium tetroxide]", "r²SCAN+rVV10": -0.8, "rev-vdW-DF2": -0.62, "optB88-vdW": -0.83, "HSE06-D3(BJ)": -0.73}]}, {"quantity": "the energy of the fastest reaction's top on the full layer, from the reactants, in eV", "methods_and_checks": ["Plane-wave PAW DFT on slabs in the DFT code. Learned potentials proposed the structures, r²SCAN+rVV10 converged them, and any other method is a single point on those. Energies have no zero-point terms. Each member has the fastest of its searched reactions, by transition-state theory at 250 °C and 10 Pa, so the sort can change along the series. A product can fall back until its by-product leaves, or until a further step uses it up, which is assumed to take a second. An H atom that splits off an arriving molecule on a metal is assumed not to return. The layer is one packing in a small periodic cell, on an ideal slab, and a missing molecule repeats in every cell. A real layer has a range of gaps, and boundaries and dirt, and can spread aside to make room. A co-reactant can also change it, as by hydrolysing a silane's remaining ligands. So these numbers don't say whether a real film grows. No barrier in a layer has been checked against a measurement. Forty cases on layers were searched again, from another seed and with twice the effort. In r²SCAN+rVV10, 76 bound states moved by 0.06 eV on average (5% of the binding), and three were lower by 0.2 to 0.9 eV. 126 reactions' tops moved by 0.15 eV (13% of their mean distance from the gas's level): 12 were lower by 0.2 to 1.3 eV, and 14 higher by 0.2 to 1.0. So the fastest rate at 250 °C moved over a hundredfold on 17 of 75 faces. Both searches share their potentials and their rules for sites, and can miss the same path. These are calculated steps on ideal slabs, and no forecast of whether or where a film grows, even where the methods agree. A rule that we built on such steps called 22 of 50 published cases of selective deposition rightly (44%), where always saying “no selectivity” gets 25."], "members": [{"member": "Hf(MeCp)₂Me(OMe) [methoxo(methyl)bis(methylcyclopentadienyl)hafnium]", "note": "N–H* + Hf(MeCp)₂Me(OMe) → N–Hf(MeCp)₂(OMe)* + CH₄.", "r²SCAN+rVV10": -0.03, "rev-vdW-DF2": 0.1, "optB88-vdW": -0.29, "HSE06-D3(BJ)": -0.13, "ωB97M-V": -0.08}, {"member": "Hf(NEtMe)₄ [tetrakis(ethylmethylamido)hafnium]", "note": "N–H* + Hf(NEtMe)₄ → N–Hf(NEtMe)₃* + HNEtMe.", "rev-vdW-DF2": -0.48, "optB88-vdW": -0.98}, {"member": "Hf(NMe₂)₄ [tetrakis(dimethylamido)hafnium]", "note": "N–H* + Hf(NMe₂)₄ → N–Hf(NMe₂)₃* + HNMe₂.", "rev-vdW-DF2": -0.6, "optB88-vdW": -1.0, "HSE06-D3(BJ)": -0.92}, {"member": "Hf(OtBu)₄ [tetrakis(tert-butoxo)hafnium]", "note": "N–H* + Hf(OtBu)₄ → N–Hf(OtBu)₃* + tBuOH.", "rev-vdW-DF2": -0.43, "optB88-vdW": -1.1, "HSE06-D3(BJ)": -0.81, "ωB97M-V": -1.01}, {"member": "HfCl₄ [hafnium tetrachloride]", "note": "N–H* + HfCl₄ → N–HfCl₃* + HCl. Its top is a constrained structure, and no saddle.", "rev-vdW-DF2": -0.99, "optB88-vdW": -1.18, "HSE06-D3(BJ)": -1.44, "ωB97M-V": -1.25}, {"member": "HfCp(NMe₂)₃ [(cyclopentadienyl)tris(dimethylamido)hafnium]", "note": "N–H* + HfCp(NMe₂)₃ → N–Hf(C₅H₅)(NMe₂)₂* + HNMe₂.", "r²SCAN+rVV10": -0.4, "rev-vdW-DF2": -0.21, "optB88-vdW": -0.6, "HSE06-D3(BJ)": -0.49, "ωB97M-V": -0.49}, {"member": "HfCp₂Me₂ [bis(cyclopentadienyl)dimethylhafnium]", "note": "N–H* + HfCp₂Me₂ → N–Hf(C₅H₅)₂Me* + CH₄.", "r²SCAN+rVV10": 0.05, "rev-vdW-DF2": 0.14, "optB88-vdW": -0.16, "HSE06-D3(BJ)": -0.08, "ωB97M-V": 0.04}, {"member": "HfI₄ [hafnium tetraiodide]", "note": "N–H* + HfI₄ → N–HfI₃* + HI. Somewhere on its path other bonds changed too, or an inhibitor was pushed up.", "rev-vdW-DF2": -1.03, "HSE06-D3(BJ)": -1.81}, {"member": "Mo(CO)₆ [hexacarbonylmolybdenum]", "note": "Mo(CO)₆ → Mo(CO)₅* + CO.", "rev-vdW-DF2": 0.67, "optB88-vdW": 0.35, "ωB97M-V": 0.55}, {"member": "Mo(NtBu)₂(NMe₂)₂ [bis(tert-butylimido)bis(dimethylamido)molybdenum]", "note": "N–H* + Mo(NtBu)₂(NMe₂)₂ → N–Mo(NtBu)₂(NMe₂)* + HNMe₂.", "rev-vdW-DF2": -0.21, "optB88-vdW": -0.67, "HSE06-D3(BJ)": -0.48}, {"member": "Mo(PhEt)₂ [bis(ethylbenzene)molybdenum]", "note": "Mo(PhEt)₂ → Mo(PhEt)* + PhEt. Its top is a constrained structure, and no saddle.", "optB88-vdW": 0.03, "ωB97M-V": 0.39}, {"member": "Mo(cht)(CO)₃ [tricarbonyl(cycloheptatriene)molybdenum]", "note": "Mo(cht)(CO)₃ → Mo(cht)(CO)₂* + CO.", "rev-vdW-DF2": 0.61, "optB88-vdW": 0.29, "HSE06-D3(BJ)": 0.46, "ωB97M-V": 0.45}, {"member": "Ru(EtCp)(dmpd) [(2,4-dimethylpentadienyl)(ethylcyclopentadienyl)ruthenium]", "note": "N–H* + Ru(EtCp)(dmpd) → N–Ru(EtCp)* + Hdmpd. Its top is a constrained structure, and no saddle.", "optB88-vdW": 0.19, "HSE06-D3(BJ)": 0.59}, {"member": "Ru(EtCp)₂ [bis(ethylcyclopentadienyl)ruthenium]", "note": "N–H* + Ru(EtCp)₂ → N–Ru(EtCp)* + EtCpH.", "rev-vdW-DF2": 1.53, "optB88-vdW": 1.11, "HSE06-D3(BJ)": 1.58, "ωB97M-V": 1.84}, {"member": "Ru(PhEt)(Et-chd) [(1-ethyl-1,4-cyclohexadiene)(ethylbenzene)ruthenium]", "note": "Ru(PhEt)(Et-chd) → Ru(PhEt)* + Et-chd. Its top is a constrained structure, and no saddle.", "rev-vdW-DF2": 0.8, "optB88-vdW": 0.3}, {"member": "Ru(chd)(CO)₃ [tricarbonyl(1,3-cyclohexadiene)ruthenium]", "note": "Ru(chd)(CO)₃ → Ru(chd)(CO)₂* + CO.", "rev-vdW-DF2": 0.84, "optB88-vdW": 0.51, "HSE06-D3(BJ)": 0.81, "ωB97M-V": 0.76}, {"member": "Ru(tmm)(CO)₃ [tricarbonyl(trimethylenemethane)ruthenium]", "note": "Ru(tmm)(CO)₃ → Ru(tmm)(CO)₂* + CO.", "rev-vdW-DF2": 1.01, "optB88-vdW": 0.69, "HSE06-D3(BJ)": 0.91, "ωB97M-V": 0.84}, {"member": "RuCp₂ [bis(cyclopentadienyl)ruthenium]", "note": "N–H* + RuCp₂ → N–Ru(C₅H₅)* + CpH.", "rev-vdW-DF2": 1.63, "optB88-vdW": 1.33, "HSE06-D3(BJ)": 1.7}, {"member": "RuO₄ [ruthenium tetroxide]", "note": "[C₄H₇O]H* + RuO₄ → [C₄H₇O]ORuO₂(OH)*, where the inhibitor's group is in square brackets.", "r²SCAN+rVV10": -0.15, "rev-vdW-DF2": -0.09, "optB88-vdW": -0.24, "HSE06-D3(BJ)": -0.06}]}]}